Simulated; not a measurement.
{"formula": "Y4MnSn8", "space_group": "Pmm2", "property": "altermagnetism and spin splitting", "method": {"name": "r²SCAN", "program": "dft", "known_error": "Its classing of a given order agreed with a second analysis for all 137 antiferromagnets in our tests, so it is as sure as the calculated order and structure."}, "notes": ["These values belong to the calculated collinear order, which may well not be the real one, and another order would have others.", "The values leave out spin–orbit coupling.", "The remaining notes are on the crystal's structure and ground state.", "r²SCAN can give a metal moments that are too large, or that the real one lacks, and can choose the wrong order."], "structure": {"cell": {"a": 4.443, "b": 4.348, "c": 17.315}, "sites": [["Y", "1a", 0, 0, 0], ["Y", "1b", 0, 0.5, 0.1972], ["Y", "1c", 0.5, 0, 0.4838], ["Y", "1d", 0.5, 0.5, 0.6993], ["Mn", "1a", 0, 0, 0.7749], ["Sn", "1a", 0, 0, 0.3426], ["Sn", "1a", 0, 0, 0.6267], ["Sn", "1b", 0, 0.5, 0.5136], ["Sn", "1b", 0, 0.5, 0.8646], ["Sn", "1c", 0.5, 0, 0.1604], ["Sn", "1c", 0.5, 0, 0.8604], ["Sn", "1d", 0.5, 0.5, 0.0452], ["Sn", "1d", 0.5, 0.5, 0.337]], "relaxed_in": "r²SCAN", "starting_structure": "a guess, made by putting other elements into a known structure and scaling its cell"}, "values": {"is_altermagnet": false, "largest_spin_moment_within_a_sphere_μB": 3.64}, "ground_state": {"method": "r²SCAN", "program": "dft", "energy_above_hull_meV_per_atom": 41, "magnetic_order": "antiferromagnetic"}, "notes_on_the_results": {"notes": ["In the calculated order, spins are parallel out to 4.35 Å, and opposed in all of the Mn–Mn pairs at 4.44 Å and in all at 6.22 Å. The real crystal's pattern can be another.", "It isn't an altermagnet, since a translation takes one spin's atoms to the other's, which makes the two spins' bands the same at every k-point. None of the orders that were searched is one."]}}